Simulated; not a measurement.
{"formula": "Cs3Mn2H9", "space_group": "P6_3/mmc", "property": "magnetic ground state among collinear orders", "method": {"name": "r²SCAN", "program": "dft", "known_error": "On insulators without a U in our tests, it told rightly whether a magnet has a net moment or is an antiferromagnet in 124 of 135, missed measured ordered moments by 0.4 μB on average, and gave an order to 9 of 22 that really have none. Its competing phases and elements may have used any of our builds. Put on one zero, their energies agreed within 0.13 meV per atom in nine of ten, but about one magnetic run in fifty ended in another state."}, "notes": ["The moments are spins alone, and a site's is that within a sphere whose radius is about 0.4 of its atom's shortest bond.", "A label such as H1 counts that element's sites, in the structure's order."], "caution": "Some of these results are doubtful; see the notes after them.", "values": {"magnetic_order": "antiferromagnetic", "kind_of_order_is_decided_in_this_method": true, "net_moment_μB_per_formula_unit": 0.0, "site_moments_μB": {"Mn": [2.95, -2.95], "H1": [0.05, -0.05]}, "list_of_orders": [{"order": "the ground state's order (spins opposed in none of the Mn–Mn pairs at 2.68 Å and 2/3 at 6.23 Å)", "energy_meV_per_magnetic_atom": -2.5}, {"order": "spins opposed in none of the Mn–Mn pairs at 2.68 Å and 1/3 at 6.23 Å", "energy_meV_per_magnetic_atom": -2.0}, {"order": "spins opposed in none of the Mn–Mn pairs at 2.68 Å and all at 6.23 Å", "energy_meV_per_magnetic_atom": -1.6}, {"order": "parallel spins", "energy_meV_per_magnetic_atom": 0}, {"order": "spins opposed in all of the Mn–Mn pairs at 2.68 Å and all at 6.23 Å", "energy_meV_per_magnetic_atom": 490}]}, "structure": {"cell": {"a": 6.418, "c": 15.388}, "sites": [["Cs", "2b", 0, 0, 0.25], ["Cs", "4f", "1/3", "2/3", 0.0766], ["Mn", "4f", "1/3", "2/3", 0.6629], ["H", "6h", 0.5596, 0.1192, 0.25], ["H", "12k", 0.1993, 0.3986, 0.6094]], "relaxed_in": "r²SCAN", "starting_structure": "a guess, made by putting other elements into another crystal's structure, and relaxing or resizing it with learned potentials"}, "ground_state": {"method": "r²SCAN", "program": "dft", "energy_above_hull_meV_per_atom": 0}, "notes_on_the_results": {"notes": ["By their coarse meshes of k-points, the list's energies can be several meV off.", "Spins are parallel out to 2.68 Å, and opposed in 2/3 of the Mn–Mn pairs at 6.23 Å and in 2/3 at 6.42 Å. The spins form alternating (110) layers, 3.2 Å apart.", "This is the lowest state found from 22 collinear starts. The list's distances and energies, per Mn, are from rougher runs with fewer k-points, on one structure close to the final one. With the two compared states relaxed and with the full k-points, this state lies 2.5 meV per Mn below parallel spins. The list leaves out further states, from +635 up.", "Without a U, the gap in r²SCAN of a compound with moments on an open d shell can be several times too narrow."]}}